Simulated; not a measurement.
{"formula": "RbPTeO5", "space_group": "P-1", "property": "effective masses", "method": {"name": "r²SCAN without spin–orbit coupling or phonons, as the bare bands' conductivity masses, averaged over each edge's carriers at 300 K", "program": "The DFT code and BoltzTraP2 26.3.1", "known_error": "In our tests against HSE06 with spin–orbit coupling, r²SCAN's mean masses were 8% off for the electrons of 12 semiconductors and 13% off for the holes of nine, which were mostly too light."}, "notes": ["A carrier's mass is the harmonic mean over directions.", "The distance to the next band is the least at one k-point, among the states within 0.1 eV of the edge.", "Spin–orbit coupling on its heavy atoms can change the masses markedly.", "Coordinates of k are in the reciprocal axes of the conventional cell.", "The remaining notes are on the crystal's structure and ground state.", "The gap in r²SCAN is typically 20 to 30% too narrow, by our tests."], "structure": {"cell": {"a": 6.575, "b": 6.845, "c": 7.476, "alpha": 115.11, "beta": 101.68, "gamma": 106.92}, "sites": [["Rb", "2i", 0.146, 0.3024, 0.3415], ["P", "2i", 0.1474, 0.3365, 0.8289], ["Te", "2i", 0.4327, 0.8421, 0.2474], ["O", "2i", 0.0933, 0.8182, 0.1938], ["O", "2i", 0.1527, 0.5082, 0.7549], ["O", "2i", 0.2348, 0.15, 0.7089], ["O", "2i", 0.3013, 0.4742, 0.0744], ["O", "2i", 0.4409, 0.7989, 0.4816]], "relaxed_in": "r²SCAN", "starting_structure": "a guess, made by putting other elements into another crystal's structure, and relaxing or resizing it with learned potentials"}, "values": {"electron_mass_mₑ": 1.9, "electron_masses_by_direction_mₑ": {"at 23° from [10−1]": 1.4, "at 22° from the normal to the ac plane": 1.7, "at 21° from [1−11]": 3.4}, "electron_density_of_states_mass_mₑ": 3.1, "effective_density_of_conduction_states_at_300_K_per_cm3": 1.4e+20, "conduction_bottom_at": "near k = (−0.31, 0.33, 0.39)", "distance_to_the_next_conduction_band_eV": 0.35, "hole_mass_mₑ": 2.8, "hole_masses_by_direction_mₑ": {"at 11° from a": 1.4, "at 14° from [111]": 3.6, "at 4° from [01−1]": 12}, "hole_density_of_states_mass_mₑ": 4.8, "effective_density_of_valence_states_at_300_K_per_cm3": 2.6e+20, "valence_top_at": "near k = (0.44, −0.31, 0.23)", "distance_to_the_next_valence_band_eV": 0.01}, "ground_state": {"method": "r²SCAN", "program": "dft", "energy_above_hull_meV_per_atom": 0, "magnetic_order": "none"}, "run_times": {"this_property": ["r²SCAN single point with band energies, 5 runs (16 atoms, 36 k-points): from 7 s (bands at 110 k-points) to 16 s (bands at 320 k-points) on 16 vCPUs (AMD EPYC), summing to 54 s.", "r²SCAN single point with band energies (16 atoms, 36 k-points, bands at 2 k-points): 14 s on 4 vCPUs (Intel Xeon).", "BoltzTraP2, band interpolation and Boltzmann transport (16 atoms, 4 bands, 621 irreducible k-points): 12 s on 4 vCPUs (AMD EPYC).", "Together these used 16 vCPU-minutes."]}}